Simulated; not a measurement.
{"material": "Fm-3m TiC(100) on P6₃/mmc MoS₂(0001)", "family": "metals on semiconductors and insulators", "design": {"substrate": "MoS2", "film": "TiC", "fit": 1}, "method": "One abrupt interface between two stoichiometric slabs in vacuum, at 0 K, with the film strained to the substrate. Each crystal was relaxed beforehand in r²SCAN+rVV10 in VASP. The learned potential PET-MAD ranked its faces and endings, and with D3 chose the arrangement, and but for a ferromagnet set the film's thinning and inner displacements and each slab's far face, which DFT holds as they are. r²SCAN+rVV10 in our DFT code (PAW, 480 eV, dipole correction) relaxed up to 6 Å on each side of the interface, and the same atoms of each slab alone, for up to three pairs of endings. The values are those of the pair with the highest work of separation less what its two cuts cost in the potential. Band edges are those of the unstrained bulk crystals in HSE06, plus any spin–orbit shift from r²SCAN in VASP, lined up by the atoms' potentials in each slab's middle, and followed to the interface along any field there.", "check_against_measurements": {"summary": "The barriers were compared with published measurements on 249 pairs, whatever face was measured and with a pair's two barriers related by its measured gap, and were 0.45 eV off for electrons and 0.53 for holes (root mean square), with the largest misses on wide gaps. Their differences between two substrates under one metal beat predicting none, though for electrons only narrowly without the gaps of over 5 eV, but those between two metals on one substrate didn't: they were 0.44 eV off against 0.38, though 70% of those measured at 0.2 eV or more had the right sign. The works were compared with those of 62 pairs, mostly from liquid drops on ceramics or glass and then raised by 28% (the median by which the solid metals' calculated surface energies exceed their liquids' measured surface tensions), and were 0.76 J/m² too high on average, most of all on nitrides, SiC and diamond, and their differences were worse than predicting none (1.04 against 0.54 J/m²). The dipole is unchecked. Where two metals' barriers were calculated to differ by 0.65 eV or more, the measured difference was typically a third of that, so a ranking of metals is the calculation's, and may not hold in real contacts. The 25 electron barriers that were calculated at 0.6 eV or less, with 1.5 eV or more for holes, were 0.5 eV too low on average. About a fifth of the library was added after this comparison: most of its magnets, ordered alloys and semimetals, every crystal of over 24 atoms, and those with Pr, Nd or a noble gas. Eleven electron barriers with those metals, seven of them Cr's, were then 0.77 eV off, or 0.43 without Cr on BN, which was 2.2 eV too low. Three more were stopped unfinished.", "properties": {"electron barrier": {"bar": "missed, with an error in a change of substrate of 0.63 eV, against a bar of 0.40 and 1.31 for predicting no change", "least_change_taken_as_resolved": "0.65 eV"}, "hole barrier": {"bar": "missed, with an error in a change of substrate of 0.80 eV, against a bar of 0.40 and 1.71 for predicting no change", "least_change_taken_as_resolved": "0.8 eV"}}, "failed": {"a barrier's change between two metals on one substrate": "an error of 0.44 eV, against a bar of 0.40 and 0.38 for predicting no change", "work of separation": "an error in a change of 1.04 J/m², against a bar of 0.45 and 0.54 for predicting no change"}}, "warnings": ["Nothing tests whether the two crystals would react, or whether this interface could be grown. Other faces, endings or oxygen contents can give very different values."], "caution": "Some of these results are doubtful; see the notes after them.", "substrate": {"formula": "MoS2", "space_group": "P6_3/mmc", "lattice_lengths_A": [3.175, 3.175, 12.402], "face": "(0001)", "cells_in_the_ending": 1, "outer_planes_before_relaxing": "S, Mo at 1.6 Å", "hse06_gap_eV": 1.45, "spin_orbit_coupling_included": true, "bare_ionisation_energy_eV": 5.73, "bare_electron_affinity_eV": 4.29}, "film": {"formula": "TiC", "space_group": "Fm-3m", "lattice_lengths_A": [4.326, 4.326, 4.326], "face": "(100)", "cells_in_the_ending": 1, "outer_planes_before_relaxing": "TiC, TiC at 2.2 Å", "bare_work_function_eV": 4.69}, "fit": "7 cells of TiC(100) on 8 of MoS₂(0001), with [011] along [11-20], in 69.8 Å² and 180 atoms; the film is strained by +3.8% and +2.7% in the plane and −1.3% along its normal", "values": {"electron_barrier_eV": 0.43, "hole_barrier_eV": 1.02, "work_of_separation_J_per_m2": 0.51, "shortest_distance_across_A": 2.8, "interface_dipole_eV": -0.03}, "standard_errors": {}, "definitions": {"electron_barrier_eV": "The substrate's conduction edge less the Fermi level.", "hole_barrier_eV": "The Fermi level less the substrate's valence edge.", "work_of_separation_J_per_m2": "The energy to part the interface into two relaxed slabs, with the film still strained.", "shortest_distance_across_A": "The shortest distance between an atom of the substrate and one of the film.", "interface_dipole_eV": "How far joining raises the film's levels against the substrate's, from where a common vacuum level puts them."}, "search": ["the learned potential PET-MAD, with D3's dispersion, relaxed 32 placings, and has a work of separation of 0.69 J/m² for this one", "MoS₂ ends, before relaxing and in one cell of its face, in S, Mo at 1.6 Å", "TiC ends, before relaxing and in one cell of its face, in TiC, TiC at 2.2 Å"], "other_endings": [], "bonding": "shortest distance across 2.80 Å (Ti–S, the film's atom first); contacts within 1.17 times their covalent radii and 0.7 Å of both atoms' shortest: Ti–S 5.7 per nm² at 2.80–3.02 Å", "structure": {"cell_A": [[3.175, 0.0, 0.0], [-0.0, 21.995, 0.0], [0.0, 0.0, 50.4]], "symbols": "S Mo S S Mo S S Mo S S Mo S S Mo S S Mo S S Mo S S Mo S S Mo S S Mo S S Mo S S Mo S S Mo S S Mo S S Mo S S Mo S S Mo S S Mo S S Mo S S Mo S S Mo S S Mo S S Mo S S Mo S S Mo S S Mo S S Mo S S Mo S S Mo S S Mo S S Mo S S Mo S Ti C Ti C Ti C Ti C Ti C Ti C Ti C Ti C Ti C Ti C Ti C Ti C Ti C Ti C Ti C Ti C Ti C Ti C Ti C Ti C Ti C Ti C Ti C Ti C Ti C Ti C Ti C Ti C Ti C Ti C Ti C Ti C Ti C Ti C Ti C Ti C Ti C Ti C Ti C Ti C Ti C Ti C", "substrate_atoms": 96, "positions_from_the_learned_potential_A": [[1.59, 0.92, 7.6], [3.17, 1.83, 9.16], [1.59, 0.92, 10.71], [3.17, 1.83, 13.76], [1.59, 0.92, 15.32], [3.17, 1.83, 16.87], [1.59, 0.92, 19.96], [3.17, 1.83, 21.52], [1.59, 0.92, 23.08], [3.17, 1.82, 25.93], [1.58, 0.92, 27.49], [0.0, 1.83, 29.03], [3.17, 3.67, 7.6], [1.59, 4.58, 9.16], [3.17, 3.67, 10.71], [1.59, 4.58, 13.76], [-0.0, 3.67, 15.32], [1.59, 4.58, 16.87], [-0.0, 3.67, 19.96], [1.59, 4.58, 21.52], [-0.0, 3.67, 23.08], [1.57, 4.61, 25.96], [3.15, 3.64, 27.49], [1.56, 4.49, 29.07], [1.59, 6.42, 7.6], [3.17, 7.33, 9.16], [1.59, 6.42, 10.71], [3.17, 7.33, 13.76], [1.59, 6.42, 15.32], [3.17, 7.33, 16.87], [1.59, 6.42, 19.96], [3.17, 7.33, 21.52], [1.59, 6.42, 23.08], [3.17, 7.36, 26.08], [1.58, 6.38, 27.6], [0.01, 7.21, 29.19], [3.17, 9.17, 7.6], [1.59, 10.08, 9.16], [3.17, 9.17, 10.71], [1.59, 10.08, 13.76], [3.17, 9.16, 15.32], [1.59, 10.08, 16.87], [3.17, 9.16, 19.96], [1.59, 10.08, 21.52], [3.17, 9.16, 23.08], [1.56, 10.1, 26.21], [3.14, 9.12, 27.73], [1.54, 9.98, 29.31], [1.59, 11.92, 7.6], [3.17, 12.83, 9.16], [1.59, 11.92, 10.71], [3.17, 12.83, 13.76], [1.59, 11.91, 15.32], [3.17, 12.83, 16.87], [1.59, 11.91, 19.96], [3.17, 12.83, 21.52], [1.59, 11.91, 23.08], [3.17, 12.83, 26.29], [1.59, 11.89, 27.84], [0.02, 12.81, 29.39], [3.17, 14.66, 7.6], [1.59, 15.58, 9.16], [3.17, 14.67, 10.71], [1.59, 15.58, 13.76], [-0.0, 14.66, 15.32], [1.59, 15.58, 16.87], [-0.0, 14.66, 19.96], [1.59, 15.58, 21.52], [-0.0, 14.66, 23.08], [1.56, 15.55, 26.26], [3.14, 14.67, 27.85], [1.53, 15.65, 29.36], [1.59, 17.41, 7.6], [3.17, 18.33, 9.16], [1.59, 17.41, 10.71], [-0.0, 18.33, 13.76], [1.59, 17.41, 15.32], [-0.0, 18.33, 16.87], [1.59, 17.41, 19.96], [-0.0, 18.33, 21.52], [1.59, 17.41, 23.08], [3.17, 18.27, 26.15], [1.58, 17.44, 27.76], [0.02, 18.45, 29.26], [3.17, 20.16, 7.6], [1.59, 21.08, 9.16], [3.17, 20.16, 10.71], [1.59, 21.08, 13.76], [-0.0, 20.16, 15.32], [1.59, 21.08, 16.87], [-0.0, 20.16, 19.96], [1.59, 21.08, 21.52], [-0.0, 20.16, 23.08], [1.57, 21.03, 26.0], [3.16, 20.18, 27.6], [1.56, 21.16, 29.1], [2.25, 8.06, 42.71], [0.67, 9.63, 42.8], [0.67, 9.64, 40.65], [2.25, 8.06, 40.66], [2.25, 8.07, 38.53], [0.67, 9.63, 38.54], [0.67, 9.64, 36.4], [2.25, 8.07, 36.4], [2.25, 8.08, 34.28], [0.67, 9.64, 34.26], [0.7, 9.66, 32.21], [2.24, 8.08, 32.17], [2.25, 4.92, 42.71], [0.67, 6.49, 42.8], [0.67, 6.49, 40.65], [2.25, 4.92, 40.66], [2.25, 4.92, 38.53], [0.67, 6.49, 38.54], [0.67, 6.5, 36.4], [2.25, 4.92, 36.39], [2.26, 4.93, 34.27], [0.66, 6.5, 34.25], [0.64, 6.52, 32.2], [2.28, 4.94, 32.15], [2.25, 1.78, 42.71], [0.67, 3.35, 42.8], [0.67, 3.35, 40.65], [2.25, 1.78, 40.66], [2.25, 1.78, 38.53], [0.67, 3.35, 38.54], [0.67, 3.35, 36.39], [2.25, 1.78, 36.39], [2.25, 1.78, 34.26], [0.67, 3.35, 34.24], [0.68, 3.36, 32.2], [2.23, 1.78, 32.15], [2.25, 20.63, 42.71], [0.67, 0.21, 42.8], [0.67, 0.21, 40.65], [2.25, 20.63, 40.66], [2.25, 20.63, 38.53], [0.67, 0.21, 38.54], [0.67, 0.21, 36.39], [2.25, 20.63, 36.39], [2.25, 20.62, 34.27], [0.67, 0.2, 34.24], [0.68, 0.2, 32.2], [2.27, 20.61, 32.16], [2.25, 17.49, 42.71], [0.67, 19.06, 42.8], [0.67, 19.06, 40.65], [2.25, 17.49, 40.66], [2.25, 17.49, 38.53], [0.67, 19.06, 38.54], [0.67, 19.06, 36.4], [2.25, 17.49, 36.4], [2.25, 17.48, 34.28], [0.66, 19.05, 34.25], [0.64, 19.05, 32.2], [2.25, 17.47, 32.16], [2.25, 14.35, 42.71], [0.67, 15.92, 42.8], [0.67, 15.92, 40.65], [2.25, 14.35, 40.66], [2.25, 14.35, 38.53], [0.67, 15.92, 38.54], [0.67, 15.92, 36.4], [2.25, 14.35, 36.4], [2.26, 14.35, 34.28], [0.67, 15.91, 34.26], [0.71, 15.91, 32.21], [2.26, 14.34, 32.17], [2.25, 11.21, 42.71], [0.67, 12.78, 42.8], [0.67, 12.78, 40.65], [2.25, 11.2, 40.66], [2.25, 11.21, 38.53], [0.67, 12.78, 38.54], [0.67, 12.78, 36.4], [2.25, 11.21, 36.4], [2.25, 11.22, 34.28], [0.66, 12.78, 34.26], [0.63, 12.78, 32.21], [2.26, 11.22, 32.16]], "relaxed_positions_A": [[1.59, 0.92, 7.6], [3.17, 1.83, 9.16], [1.59, 0.92, 10.71], [3.17, 1.83, 13.76], [1.59, 0.92, 15.32], [3.17, 1.83, 16.87], [1.59, 0.92, 19.96], [3.17, 1.83, 21.52], [1.59, 0.92, 23.08], [3.16, 1.82, 25.94], [1.57, 0.92, 27.5], [-0.01, 1.83, 29.05], [3.17, 3.67, 7.6], [1.59, 4.58, 9.16], [3.17, 3.67, 10.71], [1.59, 4.58, 13.76], [0.0, 3.67, 15.32], [1.59, 4.58, 16.87], [0.0, 3.67, 19.96], [1.59, 4.58, 21.52], [0.0, 3.67, 23.08], [1.56, 4.62, 25.98], [3.14, 3.65, 27.5], [1.55, 4.48, 29.09], [1.59, 6.42, 7.6], [3.17, 7.33, 9.16], [1.59, 6.42, 10.71], [3.17, 7.33, 13.76], [1.59, 6.42, 15.32], [3.17, 7.33, 16.87], [1.59, 6.42, 19.96], [3.17, 7.33, 21.52], [1.59, 6.42, 23.08], [3.16, 7.38, 26.15], [1.57, 6.37, 27.64], [-0.0, 7.18, 29.26], [3.17, 9.17, 7.6], [1.59, 10.08, 9.16], [3.17, 9.17, 10.71], [1.59, 10.08, 13.76], [3.17, 9.16, 15.32], [1.59, 10.08, 16.87], [3.17, 9.16, 19.96], [1.59, 10.08, 21.52], [3.17, 9.16, 23.08], [1.54, 10.1, 26.31], [3.12, 9.12, 27.82], [1.51, 9.98, 29.42], [1.59, 11.92, 7.6], [3.17, 12.83, 9.16], [1.59, 11.92, 10.71], [3.17, 12.83, 13.76], [1.59, 11.91, 15.32], [3.17, 12.83, 16.87], [1.59, 11.91, 19.96], [3.17, 12.83, 21.52], [1.59, 11.91, 23.08], [3.16, 12.82, 26.38], [1.57, 11.88, 27.93], [0.01, 12.81, 29.49], [3.17, 14.66, 7.6], [1.59, 15.58, 9.16], [3.17, 14.67, 10.71], [1.59, 15.58, 13.76], [0.0, 14.66, 15.32], [1.59, 15.58, 16.87], [0.0, 14.66, 19.96], [1.59, 15.58, 21.52], [0.0, 14.66, 23.08], [1.53, 15.54, 26.35], [3.12, 14.66, 27.93], [1.51, 15.65, 29.45], [1.59, 17.41, 7.6], [3.17, 18.33, 9.16], [1.59, 17.41, 10.71], [0.0, 18.33, 13.76], [1.59, 17.41, 15.32], [0.0, 18.33, 16.87], [1.59, 17.41, 19.96], [0.0, 18.33, 21.52], [1.59, 17.41, 23.08], [3.16, 18.26, 26.21], [1.57, 17.44, 27.82], [0.01, 18.46, 29.33], [3.17, 20.16, 7.6], [1.59, 21.08, 9.16], [3.17, 20.16, 10.71], [1.59, 21.08, 13.76], [0.0, 20.16, 15.32], [1.59, 21.08, 16.87], [0.0, 20.16, 19.96], [1.59, 21.08, 21.52], [0.0, 20.16, 23.08], [1.55, 21.02, 26.04], [3.14, 20.18, 27.65], [1.54, 21.18, 29.15], [2.27, 8.07, 42.72], [0.68, 9.64, 42.81], [0.68, 9.64, 40.66], [2.26, 8.06, 40.67], [2.27, 8.07, 38.54], [0.68, 9.63, 38.55], [0.68, 9.64, 36.41], [2.27, 8.07, 36.4], [2.27, 8.07, 34.29], [0.69, 9.64, 34.27], [0.73, 9.65, 32.22], [2.26, 8.09, 32.16], [2.27, 4.92, 42.72], [0.68, 6.49, 42.81], [0.68, 6.5, 40.66], [2.26, 4.92, 40.67], [2.27, 4.92, 38.54], [0.68, 6.49, 38.55], [0.68, 6.5, 36.41], [2.27, 4.93, 36.4], [2.27, 4.93, 34.29], [0.67, 6.5, 34.26], [0.65, 6.51, 32.22], [2.28, 4.94, 32.15], [2.27, 1.78, 42.72], [0.68, 3.35, 42.81], [0.68, 3.35, 40.66], [2.26, 1.78, 40.67], [2.27, 1.78, 38.54], [0.68, 3.35, 38.55], [0.68, 3.35, 36.41], [2.27, 1.78, 36.4], [2.26, 1.78, 34.29], [0.68, 3.36, 34.26], [0.69, 3.36, 32.23], [2.25, 1.78, 32.16], [2.27, 20.63, 42.72], [0.68, 0.21, 42.81], [0.68, 0.21, 40.66], [2.26, 20.63, 40.67], [2.27, 20.64, 38.54], [0.68, 0.21, 38.55], [0.68, 0.21, 36.41], [2.27, 20.63, 36.4], [2.27, 20.62, 34.29], [0.68, 0.2, 34.27], [0.69, 0.2, 32.23], [2.28, 20.61, 32.16], [2.27, 17.49, 42.72], [0.68, 19.06, 42.81], [0.68, 19.06, 40.66], [2.26, 17.49, 40.67], [2.27, 17.49, 38.54], [0.68, 19.06, 38.55], [0.68, 19.06, 36.41], [2.27, 17.49, 36.41], [2.27, 17.49, 34.3], [0.67, 19.05, 34.27], [0.65, 19.05, 32.22], [2.26, 17.47, 32.17], [2.27, 14.35, 42.72], [0.68, 15.92, 42.81], [0.68, 15.92, 40.66], [2.26, 14.35, 40.67], [2.27, 14.35, 38.54], [0.68, 15.92, 38.55], [0.68, 15.92, 36.41], [2.27, 14.35, 36.41], [2.27, 14.35, 34.3], [0.69, 15.92, 34.27], [0.73, 15.91, 32.22], [2.27, 14.34, 32.17], [2.27, 11.21, 42.72], [0.68, 12.78, 42.81], [0.68, 12.78, 40.66], [2.26, 11.21, 40.67], [2.27, 11.21, 38.54], [0.68, 12.78, 38.55], [0.68, 12.78, 36.41], [2.27, 11.21, 36.41], [2.27, 11.21, 34.3], [0.67, 12.78, 34.28], [0.64, 12.78, 32.22], [2.27, 11.22, 32.17]], "largest_force_eV_per_A": 0.044}, "notes_on_the_results": {"known_limit": "Against measurements of liquid metals on crystals with a gap, this method's works of separation did worse than predicting no change. They are those of ideal, clean faces, and can be many times the measured ones, above all on diamond, SiC and nitrides. "}, "run_times": ["structure search with the learned potential PET-MAD and D3 (180 atoms): 253 s on 16 vCPUs (AMD EPYC).", "r²SCAN+rVV10 potentials and edges of a bulk crystal in our DFT code (6 atoms): 5 s on 16 vCPUs (Intel Xeon).", "HSE06 band edges of a bulk crystal in our DFT code (6 atoms): 6 s on 16 vCPUs (AMD EPYC).", "r²SCAN+rVV10 relaxation of a slab in our DFT code, 3 runs (84 to 180 atoms): 55 to 910 s each on 16 vCPUs (AMD EPYC).", "r²SCAN+rVV10 single point of a slab in our DFT code (180 atoms): 300 s on 60 vCPUs (AMD EPYC).", "r²SCAN+rVV10 single point of a slab in our DFT code, 2 runs (84 to 96 atoms): 60 to 89 s each on 16 vCPUs (AMD EPYC)."]}